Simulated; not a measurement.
{"property": "segregation of a dopant, solute or vacancy to a planar fault", "host": "GaP", "host_structure": "zinc-blende", "fault": "coherent twin boundary on (1 1 1)", "guest": "Sb on a site of P, neutral", "series": ["Guests on sites of P at the coherent twin boundary on (1 1 1) in zinc-blende GaP"], "definition": "A segregation energy is that of the cell with the guest at a site, less that with it at the reference, 8.3 Å from the fault's middle. A negative one means that the fault binds the guest. The twin is a rotated one, which keeps the crystal's polarity. The record is for this charge alone, which needn't be the stable one.", "method": "r²SCAN in VASP 6.6.1, with plane waves and PAW, in a fixed periodic cell of 288 sites, in which the faults lie 19 Å apart and the guest 13.4 Å from its images. The learned potential PET-MAD, which knows no charge, relaxed 24 starts, with the guest or its neighbours pushed off each site. r²SCAN relaxed every atom, from each ideal site, shaken and without symmetry. It took the PAW files P, Ga and Sb_GW, and our own optimiser moved the atoms. Any Bader charges are critic2's, on VASP's grid, and any moments are within the PAW spheres. The plane waves had a cutoff of 350 eV, with Gaussian smearing of 0.01 eV, and energies are taken to zero width. The k-mesh was 2×2×1, shifted off Γ. Each final structure was run with and without spin, unless it had closed shells and a gap of over 0.4 eV, and the lower state kept. HSE06 and PBEsol repeated the main sites as single points on r²SCAN's structures, at 350 and 350 eV. The structures were scaled by 1.001 for PBEsol, which brings the pure host to that functional's own volume. HSE06 began from r²SCAN's spin, at the one k-point (¼, ¼, ¼) and with a coarser grid for the orbitals, and its energies add r²SCAN's change from those to its own mesh and grid. There is no spin–orbit coupling, and no vibration or temperature. Neighbours are listed out to 2.89 Å, or to 1.22 times the nearest one's distance if that is more. The clean fault's and the perfect crystal's values are from smaller cells, with their own meshes and cutoffs.", "known_errors": "No segregation energy has been checked against a measurement. Wider or longer cells moved ten guests' energies by 0.003 eV (3%) on average, and at most by 0.019. A search with about three times the starts, and harder shakes, changed one of 32 cases drawn at random by over 0.01 eV: an interstitial H, by 0.08. None of those guests had a lone pair. Any checks and tests that are quoted were made in another program, our DFT code, on like cells. On 33 cases in semiconductors, the two programs' segregation energies differed on average by 0.005 eV (2%) in r²SCAN and 0.004 (2%) in HSE06, and at most by 0.04 of 1.5 eV.", "segregation_energy_on_the_site_nearest_the_fault's_middle_eV": {"r2SCAN": -0.031, "HSE06": -0.026, "PBEsol": -0.026}, "agreement": "The methods agree on the sign. They span 0.005, or 18% of their mean size.", "sites": [{"height_ang": 1.19, "segregation_energy_eV": {"r2SCAN": -0.031, "HSE06": -0.026, "PBEsol": -0.026}, "r2SCAN": {"without_the_guest": {"stacking": "hexagonal", "neighbours_ang": "3 Ga at 2.368, 1 Ga at 2.378"}, "neighbours_ang": "3 Ga at 2.557, 1 Ga at 2.569", "move_off_the_site_ang": 0.0, "bader_charge_e": -0.4, "gap_on_a_mesh_that_misses_the_band_edges_eV": 2.02}}, {"height_ang": -1.98, "segregation_energy_eV": {"r2SCAN": -0.011, "HSE06": -0.01, "PBEsol": -0.011}, "r2SCAN": {"without_the_guest": {"stacking": "cubic", "neighbours_ang": "4 Ga at 2.368"}, "neighbours_ang": "4 Ga at 2.558", "move_off_the_site_ang": 0.01, "bader_charge_e": -0.4, "gap_on_a_mesh_that_misses_the_band_edges_eV": 2.01}}, {"height_ang": 4.35, "segregation_energy_eV": {"r2SCAN": -0.001}, "r2SCAN": {"without_the_guest": {"stacking": "cubic", "neighbours_ang": "4 Ga at 2.367"}, "neighbours_ang": "4 Ga at 2.556", "move_off_the_site_ang": 0.0, "bader_charge_e": -0.4, "gap_on_a_mesh_that_misses_the_band_edges_eV": 2.02}}, {"height_ang": -5.14, "segregation_energy_eV": {"r2SCAN": 0.0}, "r2SCAN": {"without_the_guest": {"stacking": "cubic", "neighbours_ang": "4 Ga at 2.367"}, "neighbours_ang": "4 Ga at 2.555", "move_off_the_site_ang": 0.0, "bader_charge_e": -0.4, "gap_on_a_mesh_that_misses_the_band_edges_eV": 2.03}}, {"height_ang": 7.5, "segregation_energy_eV": {"r2SCAN": 0.0}, "r2SCAN": {"without_the_guest": {"stacking": "cubic", "neighbours_ang": "4 Ga at 2.367"}, "neighbours_ang": "4 Ga at 2.555", "move_off_the_site_ang": 0.0, "bader_charge_e": -0.4, "gap_on_a_mesh_that_misses_the_band_edges_eV": 2.04}}, {"height_ang": -8.29, "role": "the reference", "stands_at_eV": 0.0, "r2SCAN": {"without_the_guest": {"stacking": "cubic", "neighbours_ang": "4 Ga at 2.367"}, "neighbours_ang": "4 Ga at 2.556", "move_off_the_site_ang": 0.0, "bader_charge_e": -0.4, "gap_on_a_mesh_that_misses_the_band_edges_eV": 2.03}}], "change_in_the_fault's_energy_for_each_percent_of_those_sites_mJ_per_m2": {"about": "It's an estimate for dilute guests spread at random, with no segregation. One part sums the energies on the 4 atomic planes of P nearest the fault, and is uncertain by about 0.2, from the reference alone. The other is from the fault's own stress, as each per cent changes the lattice by +0.116%, taken as alike along all axes.", "r2SCAN": 0.0, "its_parts": {"from_the_sites": -0.5, "from_the_lattice": 0.5}}, "relaxation_volume_at_the_reference_from_the_cell's_pressure_r2SCAN_ang3": 14.2, "clean_fault_r2SCAN": {"energy_mJ_per_m2": 20.4, "expansion_along_the_normal_ang": 0.013, "volume_for_each_site_ang3": 20.43}, "perfect_crystal_r2SCAN": {"space_group": "F-43m (216)", "unstrained_cell_to_which_the_indices_refer": {"a_ang": 5.466, "b_ang": 5.466, "c_ang": 5.466, "alpha": 90.0, "beta": 90.0, "gamma": 90.0}, "bulk_modulus_at_fixed_shape_and_sites_GPa": 91, "unstrained_gap_on_its_own_denser_mesh_eV": 1.9}, "structures_r2SCAN": {"about": "The atoms are those nearest the guest, in Å from it, with z along the fault's normal.", "cell_ang": [[11.596, -6.695, 0.0], [0.0, 13.39, 0.0], [0.0, 0.0, 37.899]], "at_a_height_of_1.19_ang": ["Sb 0.000 0.000 0.000", "Ga 2.085 1.203 0.862", "Ga 0.000 -2.408 0.861", "Ga -2.085 1.204 0.862", "Ga 0.002 0.000 -2.569", "P 1.964 3.389 0.004", "P -3.916 0.006 0.004", "P -1.963 3.388 0.003", "P 3.917 0.006 0.004", "P -1.953 -3.395 0.004", "P 1.953 -3.395 0.003", "P -1.960 1.133 3.209", "P 1.963 1.132 3.209", "P 0.001 -2.265 3.209", "P -1.956 1.129 -3.223", "P 1.959 1.130 -3.223", "P 0.001 -2.261 -3.223"], "at_the_reference": ["Sb 0.000 0.000 0.000", "Ga -2.084 -1.203 0.856", "Ga 2.084 -1.203 0.856", "Ga 0.000 2.407 0.856", "Ga 0.001 -0.001 -2.558", "P 1.956 3.392 0.002", "P -1.955 3.392 0.001", "P 3.916 -0.003 0.002", "P -1.960 -3.390 0.002", "P 1.960 -3.390 0.002", "P -3.916 -0.003 0.002", "P -1.958 1.130 -3.206", "P 1.959 1.130 -3.206", "P 0.000 -2.262 -3.205", "P -1.962 -1.132 3.206", "P 1.961 -1.132 3.206", "P 0.000 2.265 3.206"]}, "run_times": ["r²SCAN relaxation of the perfect crystal, in VASP (2 atoms): 101 s on 16 vCPUs (AMD EPYC).", "r²SCAN relaxation of a fault, with single points of it and of the perfect crystal, in VASP (24 atoms): 534 s on 32 vCPUs (AMD EPYC).", "a search of a guest's sites and forms on the learned potential PET-MAD (288 atoms): 106 s on 16 vCPUs (Intel Xeon).", "r²SCAN runs of the wide cell without a guest, in VASP, 2 runs (288 atoms): 1,049 to 5,786 s each on 32 vCPUs (AMD EPYC).", "r²SCAN relaxation and single point of a guest at one site, in VASP, 6 runs (288 atoms): 2,923 to 6,192 s each on 32 vCPUs (AMD EPYC, Intel Xeon).", "HSE06 single points on r²SCAN's structures, in VASP, 3 runs (288 atoms): 5,779 to 8,582 s each on 32 vCPUs (AMD EPYC).", "PBEsol search for the perfect crystal's volume, in VASP (2 atoms): 11 s on 16 vCPUs (AMD EPYC).", "PBEsol single points on r²SCAN's structures, in VASP, 3 runs (288 atoms): 509 to 688 s each on 32 vCPUs (AMD EPYC)."]}